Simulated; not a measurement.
{"property": "cleavage with guests", "host": "GaN", "host_structure": "wurtzite", "plane": "(1 0 -1 0)", "guest": "P on N sites", "coverage": "1.51 per nm², which is 1 in 4 of the plane's own cells", "series": ["The cleavage of wurtzite GaN on (1 0 -1 0), with guests on N sites, 1 in 4 cells", "The cleavage of wurtzite GaN on (1 0 -1 0), with P on N sites"], "definition": "The guests lie in an ordered sheet at the cut. The work of separation is the energy to part the crystal at a cut, per unit area, and so is the sum of the two new faces' energies. The rigid one moves the two sides apart with no atom relaxed, and the traction is its slope with the opening. The relaxed work's change for each guest is the guest's energy on the new face less that in the crystal, which is the segregation energy in Rice and Wang's theory of embrittlement. A negative one weakens the crystal. The number of guests is fixed, as in a fast fracture, and every cell is neutral. The relaxed work takes them from their lowest form in the crystal to their lowest on a face, and the rigid one parts the crystal as it has relaxed around them. The rigid values are those of one cut. The cut one layer further along, or one that leaves the guests on the other half, can be weaker. Other defects of the same atoms in the crystal, such as an interstitial guest beside a vacancy, weren't searched, and may be lower. The z axis is the plane's normal, so a slab's upper face is (1 0 -1 0).", "method": "r²SCAN in VASP 6.6.1 (a patched build), on 64 sites that are 11.0 Å thick, in a cell of 8.22 × 8.22 Å at 78°, with about 12.5 Å of vacuum once they're apart. The learned potential PET-MAD ranked the plane's cuts, of which r²SCAN's lowest was taken, and searched the clean faces for a reconstruction in this cell. It then relaxed the guest from the faces' outermost N sites, and from each sort of N site in the crystal, in 54 relaxations. r²SCAN relaxed the lowest forms, and every value and structure here is DFT's. In the crystal the plane's lattice and the cell's lean were held, and its height relaxed on the coarser mesh, so the traction at no opening isn't quite zero. The guest was given no moment of its own in its relaxations. Proposed forms in which a layer peels off were left out, since in a metastable crystal they begin another phase. So were clean faces on which the search's heat or hard shakes had put an atom on another element's site, or sunk one metal below another, which takes diffusion. The slab's middle, with 16 of its atoms, was held as in the crystal. The rest was relaxed on 8 k-points, and the energy is on 15 k-points, with Gaussian smearing of 0.1 eV and, where its faces differ, a dipole correction. A relaxation had that only if the slab has a gap and its two vacuum levels differ by over 1 eV. The closed cell has the same points in the plane, and its cut was opened by lengthening its third vector, with fewer points along that as it opens. All values are from plane waves to 600 eV and the PAW datasets Ga_h, N_GW_new and P_h. Stresses were corrected for the basis's Pulay stress. Moments, parallel on each face, were tried on the atoms that lose bonds, in the rigid cut and in any low slab with a gap under 0.6 eV. A magnetic state is given if it's over 4 meV lower, so where moments are just setting in, a traction can be too high by a few per cent of the peak. PBEsol and r²SCAN+rVV10 repeated the key energies, and the traction at r²SCAN's peak, as single points on its structures, strained to their own lattices, but for r²SCAN+rVV10, which is on r²SCAN's. HSE06 repeated the relaxed work on the unstrained structures and 4 k-points, with r²SCAN's change to the finer mesh added. The other functionals had the starting moments of r²SCAN's magnetic states, and tried no others. Bader's charges are from critic2. Neighbours are listed out to 2.38 Å, or to 1.22 times the nearest one's distance if that is more, and gaps are those on the k-mesh. There is no spin–orbit coupling, zero-point motion or temperature.", "known_errors": "Values of this sort haven't been checked against measurements. In a few tests, a finer k-mesh, a thicker slab or single points in a second code, our DFT code, moved a guest's change in the relaxed work by about 0.01 eV, or under 1% of its cell's work. A harder search of 9 random cases moved none by over 0.01 eV. Those forms are included, but a face, or a guest on a site, may have a lower one too. The changes in the rigid work and the traction depend far more on the guest's form, and on how it lies to the cut: with N in AlN, two equally low forms give the first as 0.0 and −1.0 eV. ", "change_in_the_relaxed_work_eV_per_guest": {"r2SCAN": -2.18, "PBEsol": -2.01, "r2SCAN+rVV10": -2.18, "HSE06": -2.17}, "agreement_on_that_change": "The methods agree on the sign. They span 0.17 eV, or 8% of their mean size.", "change_in_the_relaxed_work_percent": {"r2SCAN": -14.2, "PBEsol": -13.7, "r2SCAN+rVV10": -12.8, "HSE06": -14.7}, "change_in_the_rigid_work_eV_per_guest": {"r2SCAN": -1.2, "PBEsol": -1.12, "r2SCAN+rVV10": -1.22}, "change_in_the_peak_traction_percent": {"r2SCAN": -5.0, "PBEsol": -4.2, "r2SCAN+rVV10": -5.4}, "agreement_on_the_traction's_change": "The methods agree on the sign. They span 1.2 percentage points, or 25% of their mean size.", "relaxed_work_of_separation_J_per_m2": {"with_guests": {"r2SCAN": 3.18, "PBEsol": 3.06, "r2SCAN+rVV10": 3.6, "HSE06": 3.06}, "clean": {"r2SCAN": 3.71, "PBEsol": 3.55, "r2SCAN+rVV10": 4.13, "HSE06": 3.58}}, "peak_traction_GPa": {"with_guests": {"r2SCAN": 35.5, "PBEsol": 34.5, "r2SCAN+rVV10": 36.5}, "clean": {"r2SCAN": 37.4, "PBEsol": 36.0, "r2SCAN+rVV10": 38.6}}, "cut": {"bonds_broken_in_the_cell": "8 Ga–N of 1.95 Å", "outermost_atoms": "4 Ga + 4 N on both faces", "gap_between_its_atomic_planes_ang": 1.84}, "perfect_crystal_r2SCAN": {"space_group": "P6_3mc (186)", "conventional_cell_to_which_the_indices_refer": {"a_ang": 3.187, "c_ang": 5.192, "gamma": 120.0}, "gap_eV": 2.31, "atoms": [{"element": "Ga", "neighbours_ang": "4 N at 1.950", "bader_charge_e": 1.63}, {"element": "N", "neighbours_ang": "4 Ga at 1.950", "bader_charge_e": -1.63}]}, "guest_in_the_crystal_r2SCAN": {"distance_from_the_cut's_middle_ang": 0.92, "neighbours_ang": "3 Ga at 2.204, 1 Ga at 2.213", "bader_charge_e": -1.07, "expansion_along_the_normal_ang": 0.12, "gap_eV": 2.09, "starts_on_the_coarser_mesh": [{"start": "one of the search's", "ended": "as the one given"}, {"start": "a shake of the best", "energy_eV": 0.0}], "structure": {"cell_ang": [[6.375, -5.192, 0.0], [6.375, 5.192, 0.0], [0.0, 0.0, 11.162]], "atoms_ang": ["Ga 0.000 -0.088 1.170", "N 0.000 -2.025 0.979", "Ga 1.619 -2.618 1.885", "N 1.610 -4.558 1.876", "Ga 1.611 -0.004 3.768", "N 1.598 -1.961 3.727", "Ga 3.192 -2.603 4.648", "N 3.163 -4.556 4.651", "Ga 3.217 -0.011 6.472", "N 3.193 -1.964 6.492", "Ga 4.777 -2.595 7.444", "N 4.736 -4.558 7.389", "Ga 4.799 0.066 9.277", "N 4.752 -1.877 9.267", "Ga 6.375 -2.330 10.231", "Ga 3.182 -0.009 0.935", "N 3.192 -1.969 0.923", "Ga 4.792 -2.593 1.864", "N 4.750 -4.557 1.940", "Ga 4.786 -0.010 3.713", "N 4.784 -1.966 3.719", "Ga 6.375 -2.604 4.656", "N 6.375 -4.562 4.673", "Ga 6.375 -0.011 6.488", "N 6.375 -1.973 6.508", "Ga 7.973 -2.595 7.444", "N 8.014 -4.558 7.389", "Ga 7.950 0.066 9.277", "N 7.997 -1.877 9.267", "Ga 9.534 -2.609 10.233", "N 9.612 -4.554 10.246", "Ga 6.375 0.065 0.952", "N 6.375 -1.879 0.965", "Ga 7.958 -2.593 1.864", "N 8.000 -4.557 1.940", "Ga 7.963 -0.010 3.713", "N 7.965 -1.966 3.719", "Ga 9.558 -2.603 4.648", "N 9.587 -4.556 4.651", "Ga 9.532 -0.011 6.472", "N 9.557 -1.964 6.492", "Ga 11.152 -2.609 7.411", "N 11.167 -4.555 7.415", "Ga 10.967 -0.088 9.189", "N 11.118 -2.021 9.267", "Ga 12.750 -2.549 10.234", "N 12.750 -4.522 10.242", "Ga 9.568 -0.009 0.935", "N 9.557 -1.969 0.923", "Ga 11.131 -2.618 1.885", "N 11.139 -4.558 1.876", "Ga 11.138 -0.004 3.768", "N 11.152 -1.961 3.727", "Ga 12.750 -2.600 4.649", "N 12.750 -4.560 4.644", "Ga 12.750 -0.001 6.524", "N 12.750 -1.957 6.501", "Ga 14.347 -2.609 7.411", "N 14.332 -4.555 7.415", "Ga 14.532 -0.088 9.189", "N 14.381 -2.021 9.267", "Ga 15.965 -2.609 10.233", "N 15.887 -4.554 10.246", "P 6.375 -4.543 10.251"]}}, "guest_on_a_face_r2SCAN": {"face": "upper", "height_over_the_host's_outermost_atom_ang": 0.81, "neighbours_ang": "1 Ga at 2.220, 2 Ga at 2.327", "bader_charge_e": -0.86, "slab_gap_eV": 1.43, "ionisation_energy_of_the_highest_filled_level_which_may_be_a_surface_state_eV": {"upper_face": 5.53, "lower_face": 5.27}, "starts_on_the_coarser_mesh": [{"start": "one of the search's", "ended": "as the one given"}, {"start": "a shake of the best", "energy_eV": 0.0}], "structure": {"cell_ang": [[6.375, -5.192, 0.0], [6.375, 5.192, 0.0], [0.0, 0.0, 21.7]], "atoms_ang": ["Ga 0.000 -0.176 6.523", "N 0.000 -1.972 6.283", "Ga 1.594 -2.592 7.080", "N 1.594 -4.543 7.154", "Ga 1.595 -0.028 9.055", "N 1.594 -1.973 9.021", "Ga 3.187 -2.597 9.930", "N 3.187 -4.552 9.930", "Ga 3.187 -0.001 11.771", "N 3.187 -1.956 11.771", "Ga 4.788 -2.613 12.657", "N 4.792 -4.563 12.709", "Ga 4.802 0.028 14.587", "N 4.791 -1.927 14.536", "Ga 6.375 -2.656 15.315", "Ga 3.188 -0.175 6.524", "N 3.187 -1.971 6.282", "Ga 4.781 -2.591 7.079", "N 4.781 -4.543 7.153", "Ga 4.783 -0.029 9.058", "N 4.781 -1.974 9.021", "Ga 6.375 -2.597 9.930", "N 6.375 -4.552 9.930", "Ga 6.375 -0.001 11.771", "N 6.375 -1.956 11.771", "Ga 7.961 -2.613 12.657", "N 7.958 -4.563 12.709", "Ga 7.948 0.028 14.587", "N 7.958 -1.927 14.536", "Ga 9.555 -2.751 15.171", "N 9.615 -4.543 15.403", "Ga 6.375 -0.175 6.525", "N 6.375 -1.970 6.282", "Ga 7.968 -2.591 7.079", "N 7.968 -4.543 7.153", "Ga 7.967 -0.029 9.058", "N 7.968 -1.974 9.021", "Ga 9.562 -2.597 9.930", "N 9.562 -4.552 9.930", "Ga 9.562 -0.001 11.771", "N 9.562 -1.956 11.771", "Ga 11.155 -2.618 12.639", "N 11.158 -4.562 12.659", "Ga 11.105 0.009 14.642", "N 11.147 -1.941 14.524", "Ga 12.750 -2.741 15.181", "N 12.750 -4.543 15.406", "Ga 9.562 -0.175 6.524", "N 9.562 -1.971 6.282", "Ga 11.156 -2.592 7.080", "N 11.155 -4.543 7.154", "Ga 11.155 -0.028 9.055", "N 11.156 -1.973 9.021", "Ga 12.750 -2.597 9.930", "N 12.750 -4.552 9.930", "Ga 12.750 -0.001 11.771", "N 12.750 -1.956 11.771", "Ga 14.344 -2.618 12.639", "N 14.341 -4.562 12.659", "Ga 14.394 0.009 14.642", "N 14.352 -1.941 14.524", "Ga 15.944 -2.751 15.171", "N 15.884 -4.543 15.403", "P 6.375 -4.687 16.212"]}}, "clean_slab_r2SCAN": {"slab_gap_eV": 1.92, "ionisation_energy_of_the_highest_filled_level_which_may_be_a_surface_state_eV": 5.81, "largest_move_from_the_crystal's_sites_ang": 0.32}, "rigid_opening_with_guests_r2SCAN": {"columns": ["opening_ang", "energy_J_per_m2", "traction_GPa", "gap_eV"], "rows": ["0 | 0.0 | 0.17 | 2.09", "0.25 | 0.474 | 31.1 | 1.8", "0.45 | 1.152 | 35.5 | 1.53", "0.65 | 1.85 | 32.8 | 1.27", "0.9 | 2.609 | 26.9 | 0.98", "1.4 | 3.601 | 13.8 | 0.57", "2.2 | 4.221 | 3.97 | 0.3", "apart | 4.487 | – | 0.3"]}, "rigid_opening_clean_r2SCAN": {"columns": ["opening_ang", "energy_J_per_m2", "traction_GPa", "gap_eV"], "rows": ["0 | 0.0 | 0.19 | 2.31", "0.25 | 0.491 | 32.5 | 2.12", "0.45 | 1.204 | 37.4 | 1.92", "0.65 | 1.931 | 35.0 | 1.71", "0.9 | 2.73 | 28.5 | 1.45", "1.4 | 3.792 | 15.0 | 1.02", "2.2 | 4.479 | 4.8 | 0.72", "apart | 4.778 | – | 0.74"]}, "run_times": ["r²SCAN relaxation of the crystal, in VASP (4 atoms): 266 s on 16 vCPUs (AMD EPYC).", "a search of cuts and their faces on the learned potential PET-MAD (16 atoms): 116 s on 16 vCPUs (AMD EPYC).", "r²SCAN relaxation of a slab, in VASP (16 atoms): 957 s on 16 vCPUs (AMD EPYC).", "r²SCAN relaxation of a slab, from a shake, in VASP (16 atoms): 682 s on 16 vCPUs (AMD EPYC).", "a search of faces in a wider cell on the learned potential PET-MAD (64 atoms): 796 s on 16 vCPUs (AMD EPYC).", "r²SCAN relaxation of a slab, in VASP, 2 runs (64 atoms): 1,325 to 3,586 s each on 32 vCPUs (AMD EPYC).", "r²SCAN relaxation of a slab, from a shake, in VASP, 2 runs (64 atoms): 4,405 to 5,684 s each on 32 vCPUs (AMD EPYC, Intel Xeon).", "a search of a guest's sites on the learned potential PET-MAD (64 atoms): 386 s on 16 vCPUs (AMD EPYC).", "r²SCAN single point of the closed cell, in VASP, 5 runs (64 atoms): 279 to 1,405 s each on 32 vCPUs (AMD EPYC, Intel Xeon).", "r²SCAN single point of a slab, in VASP, 6 runs (64 atoms): 822 to 4,618 s each on 32 vCPUs (AMD EPYC, Intel Xeon).", "r²SCAN single point of a partly opened cut, in VASP, 12 runs (64 atoms): 931 to 4,582 s each on 32 vCPUs (AMD EPYC, Intel Xeon).", "PBEsol relaxation of the crystal, in VASP (4 atoms): 34 s on 16 vCPUs (AMD EPYC).", "PBEsol single point of the closed cell, in VASP, 2 runs (64 atoms): 658 to 756 s each on 32 vCPUs (AMD EPYC).", "PBEsol single point of a slab, in VASP, 4 runs (64 atoms): 832 to 1,414 s each on 32 vCPUs (AMD EPYC, Intel Xeon).", "PBEsol single point of a partly opened cut, in VASP, 2 runs (64 atoms): 562 to 614 s each on 32 vCPUs (AMD EPYC).", "r²SCAN+rVV10 single point of the closed cell, in VASP, 2 runs (64 atoms): 1,183 to 3,106 s each on 32 vCPUs (AMD EPYC).", "r²SCAN+rVV10 single point of a slab, in VASP, 4 runs (64 atoms): 1,398 to 5,697 s each on 32 vCPUs (AMD EPYC).", "r²SCAN+rVV10 single point of a partly opened cut, in VASP, 2 runs (64 atoms): 1,674 to 2,540 s each on 32 vCPUs (AMD EPYC, Intel Xeon).", "HSE06 single point of the closed cell, in VASP, 2 runs (64 atoms): 3,722 to 5,456 s each on 32 vCPUs (AMD EPYC).", "HSE06 single point of a slab, in VASP, 2 runs (64 atoms): 8,766 to 10,898 s each on 32 vCPUs (AMD EPYC).", "r²SCAN relaxation of the crystal with its guest, in VASP (64 atoms): 5,371 s on 32 vCPUs (AMD EPYC).", "r²SCAN relaxation of the crystal with its guest, from a shake, in VASP (64 atoms): 3,085 s on 32 vCPUs (Intel Xeon)."]}